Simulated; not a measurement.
{"material": "P4/nmm BaZrN₂(001) on Pm-3m Ca₃SnO(100)", "family": "junctions of semiconductors and insulators", "design": {"substrate": "Ca3SnO", "film": "BaZrN2", "fit": 1}, "method": "One abrupt interface between two stoichiometric slabs in vacuum, at 0 K, with the film strained to the substrate. Indices are on the axes of each space group's standard setting. Each crystal was relaxed beforehand in r²SCAN+rVV10 in VASP. The learned potential PET-MAD ranked its faces and endings, and with D3 chose the arrangement, and but for magnetic metals and some other magnets set the film's thinning and inner displacements and each slab's far face, which DFT holds as they are. r²SCAN+rVV10 in our DFT code (PAW, 480 eV, dipole correction) relaxed up to 6 Å on each side of the interface, and the same atoms of each slab alone, for up to three pairs of endings. The values are those of the pair with the highest work of separation less the cost of its two cuts, which is the potential's less what the bare slabs gain in DFT. Band edges are those of the unstrained bulk crystals in HSE06, plus any spin–orbit shift from r²SCAN in VASP, lined up by the atoms' potentials in each slab's middle, and followed to the interface along any field there.", "check_against_measurements": {"summary": "The valence offsets were compared with published measurements on 103 pairs, whatever face was measured, and the conduction offsets on 40, many of them derived from measured gaps. They were 0.91 and 0.93 eV off (root mean square). Half of the valence offsets were within 0.38 eV, but 19 missed by over 1 eV, and the worst by 3.9 eV. Sorted afterwards, those with a face that is said to be made neutral by a partly filled plane, or with a warning of a field, did no better than predicting no change, and those with a gap of over 6 eV were about 1.2 eV off. The work and the dipole are unchecked. About a fifth of the library was added after this comparison: most of its magnets, ordered alloys and semimetals, every crystal of over 24 atoms, and those with Pr, Nd or a noble gas.", "properties": {"valence offset": {"bar": "missed, with a mean error in a change of 0.92 eV, against a bar of 0.35 and 1.76 for predicting no change", "least_change_taken_as_resolved": "0.95 eV"}, "conduction offset": {"bar": "missed, with a mean error in a change of 0.70 eV, against a bar of 0.35 and 1.42 for predicting no change", "least_change_taken_as_resolved": "0.95 eV"}}}, "warnings": ["Nothing tests how far the two crystals would react in time, or whether this interface could be grown. Other faces, endings or oxygen contents can give very different values."], "caution": "Some of these results are doubtful; see the notes after them.", "substrate": {"formula": "Ca3SnO", "space_group": "Pm-3m", "lattice_lengths_A": [4.809, 4.809, 4.809], "face": "(100)", "cells_in_the_ending": 2, "outer_planes_before_relaxing": "Ca₂O, Ca₂Sn₂ at 2.4 Å", "on_the_relaxed_bare_face": "each element's outermost atom lies at a depth of 0.0 Å for O, 0.0 Å for Ca and 2.1 Å for Sn", "hse06_gap_eV": 0.24, "r2scan_rvv10_gap_without_spin_orbit_coupling_eV": 0.12, "spin_orbit_coupling_included": true, "bare_ionisation_energy_eV": 1.55, "bare_electron_affinity_eV": 1.31}, "film": {"formula": "BaZrN2", "space_group": "P4/nmm", "lattice_lengths_A": [4.163, 4.163, 8.362], "face": "(001)", "cells_in_the_ending": 1, "outer_planes_before_relaxing": "BaN, Zr at 2.2 Å, N₂ at 2.9 Å", "on_the_relaxed_bare_face": "each element's outermost atom lies at a depth of 0.0 Å for Ba, 0.2 Å for N and 2.2 Å for Zr", "note": "The lattice lengths are the unstrained crystal's, and the bare levels the strained film's.", "hse06_gap_eV": 1.98, "r2scan_rvv10_gap_without_spin_orbit_coupling_eV": 1.43, "spin_orbit_coupling_included": true, "bare_ionisation_energy_eV": 3.03, "bare_electron_affinity_eV": 1.05}, "fit": "5 cells of BaZrN₂(001) on 4 of Ca₃SnO(100), with [2-10] along [001], in 92.5 Å² and 220 atoms; the film is strained by +3.3% and +3.3% in the plane and −2.9% along its normal", "values": {"valence_offset_eV": -2.62, "conduction_offset_eV": -0.87, "work_of_separation_J_per_m2": 1.11, "shortest_distance_across_A": 2.31, "interface_dipole_eV": -1.14, "alignment": "a broken gap (type III), with the lower conduction edge in BaZrN₂ and the higher valence edge in Ca₃SnO"}, "standard_errors": {"valence_offset_eV": 0.2, "conduction_offset_eV": 0.2, "interface_dipole_eV": 0.2}, "definitions": {"valence_offset_eV": "The film's valence edge less the substrate's.", "conduction_offset_eV": "The film's conduction edge less the substrate's.", "work_of_separation_J_per_m2": "The energy to part the interface into two relaxed slabs, with the film still strained.", "shortest_distance_across_A": "The shortest distance between an atom of the substrate and one of the film.", "interface_dipole_eV": "How far joining raises the film's levels against the substrate's, from where a common vacuum level puts them.", "standard_errors": "Rough allowances for tied endings, a field in a slab, charge in r²SCAN's bands or a semimetal's gap on the k-mesh. They aren't statistical, and leave out the method's own error."}, "search": ["the learned potential PET-MAD, with D3's dispersion, relaxed 32 placings, and has a work of separation of 1.08 J/m² for this one", "Ca₃SnO(100) is made neutral by a partly filled outer plane, and ends, before relaxing and in 2 cells of its face, in Ca₂O, Ca₂Sn₂ at 2.4 Å", "BaZrN₂ ends, before relaxing and in one cell of its face, in BaN, Zr at 2.2 Å, N₂ at 2.9 Å"], "other_endings": [], "bonding": "shortest distance across 2.31 Å (N–Ca, the film's atom first); contacts within 1.17 times their covalent radii and 0.7 Å of both atoms' shortest: N–Ca 4.3 per nm² at 2.31–2.51 Å, Ba–O 2.2 per nm² at 2.45–2.53 Å, Ba–Sn 1.1 per nm² at 4.11 Å", "structure": {"cell_A": [[0.0, 9.618, 0.0], [-9.618, 0.0, 0.0], [0.0, 0.0, 61.44]], "symbols": "Ca Ca O Ca Sn Ca Sn Ca Ca O Ca Ca O Ca Sn Ca Sn Ca Ca O Ca Ca O Ca Sn Ca Sn Ca Ca O Ca Ca O Ca Sn Ca Sn Ca Ca O Ca Ca O Ca Sn Ca Sn Ca Ca O Ca Ca O Ca Sn Ca Sn Ca Ca O Ca Ca O Ca Sn Ca Sn Ca Ca O Ca Ca O Ca Sn Ca Sn Ca Ca O Ca Ca O Ca Sn Ca Sn Ca Ca O Ca Ca O Ca Sn Ca Sn Ca Ca O Ba N Zr N N Zr N Ba Ba N Zr N N Zr N Ba Ba N Zr N N Zr N Ba Ba N Zr N N Zr N Ba Ba N Zr N N Zr N Ba Ba N Zr N N Zr N Ba Ba N Zr N N Zr N Ba Ba N Zr N N Zr N Ba Ba N Zr N N Zr N Ba Ba N Zr N N Zr N Ba Ba N Zr N N Zr N Ba Ba N Zr N N Zr N Ba Ba N Zr N N Zr N Ba Ba N Zr N N Zr N Ba Ba N Zr N N Zr N Ba", "substrate_atoms": 100, "positions_from_the_learned_potential_A": [[-0.24, 2.4, 6.87], [-2.87, 9.61, 6.84], [-2.35, 2.41, 6.82], [-2.69, 2.4, 9.11], [-0.01, 0.0, 8.95], [-6.95, 2.4, 9.06], [-4.83, 9.62, 9.29], [-0.01, 2.41, 11.39], [-2.39, 0.0, 11.52], [-2.39, 2.4, 11.54], [-4.81, 2.41, 11.6], [-7.23, 0.0, 11.48], [-7.23, 2.4, 11.46], [-2.4, 2.4, 13.9], [0.0, 0.0, 13.9], [-7.21, 2.4, 13.9], [-4.81, 0.0, 13.9], [0.0, 2.4, 16.31], [-2.4, 0.0, 16.31], [-2.4, 2.4, 16.31], [-4.81, 2.4, 16.31], [-7.21, 0.0, 16.31], [-7.21, 2.4, 16.31], [-2.4, 2.4, 18.71], [0.0, 0.0, 18.71], [-7.21, 2.4, 18.71], [-4.81, 0.0, 18.71], [0.0, 2.4, 21.11], [-2.4, 0.0, 21.11], [-2.4, 2.4, 21.11], [-4.81, 2.4, 21.11], [-7.21, 0.0, 21.11], [-7.21, 2.4, 21.11], [-2.4, 2.4, 23.52], [0.0, 0.0, 23.52], [-7.21, 2.4, 23.52], [-4.81, 0.0, 23.52], [-9.59, 2.39, 25.84], [-2.4, 9.6, 25.95], [-2.41, 2.35, 25.9], [-4.79, 2.38, 25.95], [-7.21, 9.6, 26.02], [-7.17, 2.39, 25.9], [-2.18, 2.41, 28.23], [-0.02, 0.1, 28.36], [-7.27, 2.54, 28.28], [-4.72, 9.48, 28.64], [-4.62, 2.53, 30.53], [-7.3, 0.34, 30.58], [-6.89, 2.6, 30.59], [-0.24, 7.21, 6.87], [-2.87, 4.8, 6.84], [-2.35, 7.22, 6.82], [-2.69, 7.21, 9.11], [-0.01, 4.81, 8.95], [-6.95, 7.21, 9.06], [-4.83, 4.81, 9.29], [-0.01, 7.22, 11.39], [-2.39, 4.81, 11.52], [-2.39, 7.21, 11.54], [-4.81, 7.21, 11.6], [-7.23, 4.81, 11.48], [-7.23, 7.21, 11.46], [-2.4, 7.21, 13.9], [0.0, 4.81, 13.9], [-7.21, 7.21, 13.9], [-4.81, 4.81, 13.9], [0.0, 7.21, 16.31], [-2.4, 4.81, 16.31], [-2.4, 7.21, 16.31], [-4.81, 7.21, 16.31], [-7.21, 4.81, 16.31], [-7.21, 7.21, 16.31], [-2.4, 7.21, 18.71], [0.0, 4.81, 18.71], [-7.21, 7.21, 18.71], [-4.81, 4.81, 18.71], [0.0, 7.21, 21.11], [-2.4, 4.81, 21.11], [-2.4, 7.21, 21.11], [-4.81, 7.21, 21.11], [-7.21, 4.81, 21.11], [-7.21, 7.21, 21.11], [-2.4, 7.21, 23.52], [0.0, 4.81, 23.52], [-7.21, 7.21, 23.52], [-4.81, 4.81, 23.52], [-0.01, 7.23, 25.84], [-2.43, 4.83, 25.89], [-2.42, 7.25, 25.95], [-4.83, 7.22, 26.08], [-7.19, 4.84, 25.9], [-7.23, 7.22, 25.92], [-2.24, 7.23, 28.36], [-0.15, 4.78, 28.08], [-7.65, 7.14, 28.43], [-4.67, 4.73, 28.25], [-5.38, 6.55, 30.61], [-8.3, 4.5, 30.68], [-7.53, 6.65, 30.59], [-9.26, 4.2, 54.62], [-0.61, 1.31, 54.36], [-0.61, 1.31, 52.4], [-1.58, 3.23, 51.71], [-8.31, 2.27, 51.71], [-9.27, 4.2, 51.03], [-9.27, 4.2, 49.06], [-0.61, 1.32, 48.93], [-9.27, 4.2, 46.4], [-0.61, 1.32, 46.26], [-0.61, 1.32, 44.29], [-1.58, 3.24, 43.6], [-8.31, 2.28, 43.61], [-9.27, 4.2, 42.91], [-9.27, 4.2, 40.94], [-0.61, 1.32, 40.81], [-9.27, 4.2, 38.27], [-0.61, 1.32, 38.14], [-0.62, 1.32, 36.16], [-1.59, 3.23, 35.48], [-8.31, 2.28, 35.48], [-9.32, 4.19, 34.79], [-9.31, 4.23, 32.8], [-0.73, 1.11, 32.28], [-5.42, 6.12, 54.62], [-6.38, 3.23, 54.36], [-6.38, 3.24, 52.4], [-7.35, 5.16, 51.71], [-4.46, 4.2, 51.71], [-5.42, 6.12, 51.03], [-5.42, 6.12, 49.06], [-6.38, 3.24, 48.93], [-5.42, 6.13, 46.4], [-6.38, 3.24, 46.26], [-6.38, 3.24, 44.29], [-7.35, 5.16, 43.6], [-4.46, 4.2, 43.61], [-5.42, 6.12, 42.91], [-5.42, 6.12, 40.94], [-6.38, 3.24, 40.81], [-5.42, 6.13, 38.27], [-6.38, 3.24, 38.14], [-6.38, 3.25, 36.19], [-7.33, 5.14, 35.41], [-4.46, 4.18, 35.51], [-5.33, 6.13, 34.78], [-5.11, 6.16, 32.84], [-6.54, 3.1, 33.05], [-7.34, 0.35, 54.62], [-8.31, 7.08, 54.36], [-8.31, 7.08, 52.4], [-9.27, 9.0, 51.71], [-6.38, 8.04, 51.71], [-7.35, 0.35, 51.03], [-7.35, 0.35, 49.06], [-8.31, 7.09, 48.93], [-7.35, 0.36, 46.4], [-8.3, 7.09, 46.26], [-8.31, 7.09, 44.29], [-9.27, 9.01, 43.6], [-6.38, 8.05, 43.61], [-7.35, 0.35, 42.91], [-7.35, 0.35, 40.94], [-8.31, 7.09, 40.81], [-7.35, 0.36, 38.27], [-8.3, 7.09, 38.14], [-8.29, 7.06, 36.18], [-9.27, 8.99, 35.56], [-6.38, 8.04, 35.48], [-7.39, 0.32, 34.83], [-7.54, 0.29, 32.87], [-8.35, 7.19, 32.82], [-3.49, 2.28, 54.62], [-4.46, 9.0, 54.36], [-4.46, 9.01, 52.4], [-5.42, 1.31, 51.71], [-2.54, 0.35, 51.71], [-3.5, 2.28, 51.03], [-3.5, 2.28, 49.06], [-4.46, 9.01, 48.93], [-3.5, 2.28, 46.4], [-4.46, 9.01, 46.26], [-4.46, 9.01, 44.29], [-5.42, 1.32, 43.6], [-2.54, 0.35, 43.61], [-3.5, 2.28, 42.91], [-3.5, 2.28, 40.94], [-4.46, 9.01, 40.81], [-3.5, 2.28, 38.27], [-4.46, 9.01, 38.14], [-4.47, 9.03, 36.17], [-5.44, 1.34, 35.4], [-2.56, 0.37, 35.43], [-3.49, 2.31, 34.73], [-3.55, 2.27, 32.72], [-4.11, 9.01, 32.65], [-1.57, 8.05, 54.62], [-2.54, 5.16, 54.36], [-2.54, 5.16, 52.4], [-3.5, 7.08, 51.71], [-0.61, 6.12, 51.71], [-1.58, 8.05, 51.03], [-1.57, 8.05, 49.06], [-2.54, 5.16, 48.93], [-1.58, 8.05, 46.4], [-2.53, 5.16, 46.26], [-2.54, 5.16, 44.29], [-3.5, 7.09, 43.6], [-0.61, 6.12, 43.61], [-1.58, 8.05, 42.91], [-1.57, 8.05, 40.94], [-2.54, 5.16, 40.81], [-1.58, 8.05, 38.27], [-2.53, 5.16, 38.14], [-2.54, 5.16, 36.18], [-3.5, 7.1, 35.58], [-0.6, 6.1, 35.51], [-1.57, 8.03, 34.86], [-1.6, 8.06, 32.91], [-2.26, 5.18, 32.21]], "relaxed_positions_A": [[-0.24, 2.4, 6.87], [-2.87, 9.61, 6.84], [-2.35, 2.41, 6.82], [-2.69, 2.4, 9.11], [-0.01, 0.0, 8.95], [-6.95, 2.4, 9.06], [-4.83, 9.62, 9.29], [-0.01, 2.41, 11.39], [-2.39, 0.0, 11.52], [-2.39, 2.4, 11.54], [-4.81, 2.41, 11.6], [-7.23, 0.0, 11.48], [-7.23, 2.4, 11.46], [-2.4, 2.4, 13.9], [0.0, 0.0, 13.9], [-7.21, 2.4, 13.9], [-4.81, 0.0, 13.9], [0.0, 2.4, 16.31], [-2.4, 0.0, 16.31], [-2.4, 2.4, 16.31], [-4.81, 2.4, 16.31], [-7.21, 0.0, 16.31], [-7.21, 2.4, 16.31], [-2.4, 2.4, 18.71], [0.0, 0.0, 18.71], [-7.21, 2.4, 18.71], [-4.81, 0.0, 18.71], [0.0, 2.4, 21.11], [-2.4, 0.0, 21.11], [-2.4, 2.4, 21.11], [-4.81, 2.4, 21.11], [-7.21, 0.0, 21.11], [-7.21, 2.4, 21.11], [-2.4, 2.4, 23.52], [0.0, 0.0, 23.52], [-7.21, 2.4, 23.52], [-4.81, 0.0, 23.52], [-9.59, 2.38, 25.82], [-2.4, 9.59, 25.94], [-2.4, 2.35, 25.88], [-4.78, 2.37, 25.93], [-7.21, 9.59, 26.0], [-7.17, 2.39, 25.89], [-2.16, 2.42, 28.21], [0.0, 0.07, 28.33], [-7.26, 2.55, 28.26], [-4.74, 9.46, 28.64], [-4.64, 2.51, 30.48], [-7.33, 0.37, 30.56], [-6.92, 2.6, 30.58], [-0.24, 7.21, 6.87], [-2.87, 4.8, 6.84], [-2.35, 7.22, 6.82], [-2.69, 7.21, 9.11], [-0.01, 4.81, 8.95], [-6.95, 7.21, 9.06], [-4.83, 4.81, 9.29], [-0.01, 7.22, 11.39], [-2.39, 4.81, 11.52], [-2.39, 7.21, 11.54], [-4.81, 7.21, 11.6], [-7.23, 4.81, 11.48], [-7.23, 7.21, 11.46], [-2.4, 7.21, 13.9], [0.0, 4.81, 13.9], [-7.21, 7.21, 13.9], [-4.81, 4.81, 13.9], [0.0, 7.21, 16.31], [-2.4, 4.81, 16.31], [-2.4, 7.21, 16.31], [-4.81, 7.21, 16.31], [-7.21, 4.81, 16.31], [-7.21, 7.21, 16.31], [-2.4, 7.21, 18.71], [0.0, 4.81, 18.71], [-7.21, 7.21, 18.71], [-4.81, 4.81, 18.71], [0.0, 7.21, 21.11], [-2.4, 4.81, 21.11], [-2.4, 7.21, 21.11], [-4.81, 7.21, 21.11], [-7.21, 4.81, 21.11], [-7.21, 7.21, 21.11], [-2.4, 7.21, 23.52], [0.0, 4.81, 23.52], [-7.21, 7.21, 23.52], [-4.81, 4.81, 23.52], [-0.02, 7.23, 25.83], [-2.42, 4.82, 25.84], [-2.41, 7.24, 25.92], [-4.82, 7.21, 26.07], [-7.19, 4.83, 25.88], [-7.23, 7.22, 25.92], [-2.22, 7.19, 28.38], [-0.12, 4.78, 27.98], [-7.64, 7.13, 28.42], [-4.63, 4.71, 28.23], [-5.39, 6.51, 30.59], [-8.38, 4.47, 30.63], [-7.53, 6.57, 30.57], [-9.28, 4.23, 54.65], [-0.63, 1.34, 54.39], [-0.63, 1.35, 52.43], [-1.6, 3.27, 51.74], [-8.33, 2.31, 51.74], [-9.29, 4.24, 51.06], [-9.29, 4.24, 49.1], [-0.63, 1.35, 48.96], [-9.29, 4.24, 46.43], [-0.63, 1.35, 46.29], [-0.63, 1.35, 44.32], [-1.6, 3.27, 43.63], [-8.33, 2.31, 43.64], [-9.29, 4.24, 42.94], [-9.29, 4.24, 40.97], [-0.63, 1.35, 40.84], [-9.29, 4.24, 38.3], [-0.63, 1.35, 38.17], [-0.64, 1.36, 36.19], [-1.61, 3.28, 35.49], [-8.32, 2.31, 35.52], [-9.31, 4.23, 34.81], [-9.28, 4.28, 32.84], [-0.8, 1.14, 32.31], [-5.44, 6.16, 54.65], [-6.4, 3.27, 54.39], [-6.4, 3.27, 52.43], [-7.37, 5.19, 51.74], [-4.48, 4.23, 51.74], [-5.44, 6.16, 51.06], [-5.44, 6.16, 49.1], [-6.4, 3.28, 48.96], [-5.44, 6.16, 46.43], [-6.4, 3.27, 46.29], [-6.4, 3.28, 44.32], [-7.37, 5.2, 43.63], [-4.48, 4.24, 43.64], [-5.44, 6.16, 42.94], [-5.44, 6.16, 40.97], [-6.4, 3.28, 40.84], [-5.44, 6.16, 38.3], [-6.4, 3.27, 38.17], [-6.4, 3.28, 36.22], [-7.35, 5.18, 35.47], [-4.47, 4.23, 35.51], [-5.37, 6.17, 34.8], [-5.09, 6.24, 32.86], [-6.55, 3.15, 33.02], [-7.36, 0.39, 54.65], [-8.33, 7.11, 54.39], [-8.33, 7.12, 52.43], [-9.29, 9.04, 51.74], [-6.4, 8.08, 51.74], [-7.37, 0.39, 51.06], [-7.36, 0.39, 49.1], [-8.33, 7.12, 48.96], [-7.37, 0.39, 46.43], [-8.32, 7.12, 46.29], [-8.33, 7.12, 44.32], [-9.29, 9.04, 43.63], [-6.4, 8.08, 43.64], [-7.37, 0.39, 42.94], [-7.36, 0.39, 40.97], [-8.33, 7.12, 40.84], [-7.37, 0.39, 38.3], [-8.32, 7.12, 38.17], [-8.31, 7.1, 36.21], [-9.29, 9.03, 35.58], [-6.4, 8.08, 35.51], [-7.41, 0.35, 34.84], [-7.54, 0.32, 32.87], [-8.49, 7.23, 32.73], [-3.51, 2.31, 54.65], [-4.48, 9.04, 54.39], [-4.48, 9.04, 52.43], [-5.44, 1.34, 51.74], [-2.56, 0.38, 51.74], [-3.52, 2.31, 51.06], [-3.52, 2.31, 49.1], [-4.48, 9.05, 48.96], [-3.52, 2.31, 46.43], [-4.48, 9.04, 46.29], [-4.48, 9.05, 44.32], [-5.44, 1.35, 43.63], [-2.56, 0.39, 43.64], [-3.52, 2.31, 42.94], [-3.52, 2.31, 40.97], [-4.48, 9.05, 40.84], [-3.52, 2.31, 38.3], [-4.48, 9.04, 38.17], [-4.49, 9.06, 36.2], [-5.45, 1.37, 35.45], [-2.58, 0.41, 35.49], [-3.52, 2.33, 34.76], [-3.59, 2.3, 32.75], [-4.21, 9.01, 32.69], [-1.59, 8.08, 54.65], [-2.56, 5.19, 54.39], [-2.56, 5.2, 52.43], [-3.52, 7.12, 51.74], [-0.63, 6.15, 51.74], [-1.6, 8.08, 51.06], [-1.59, 8.08, 49.1], [-2.56, 5.2, 48.96], [-1.6, 8.08, 46.43], [-2.55, 5.2, 46.29], [-2.56, 5.2, 44.32], [-3.52, 7.12, 43.63], [-0.63, 6.16, 43.64], [-1.6, 8.08, 42.94], [-1.59, 8.08, 40.97], [-2.56, 5.2, 40.84], [-1.6, 8.08, 38.3], [-2.55, 5.2, 38.17], [-2.55, 5.19, 36.2], [-3.52, 7.14, 35.59], [-0.63, 6.14, 35.52], [-1.6, 8.09, 34.89], [-1.64, 8.12, 32.95], [-2.41, 5.21, 32.51]], "largest_force_eV_per_A": 0.064}, "notes_on_the_results": {"warnings": ["Ca₃SnO's bare levels, and so the dipole, are those of its partly filled plane, and may be far from a real surface's. So may the line-up, where the crystals hardly bond.", "r²SCAN all but closes Ca₃SnO's gap, so its edges are less sure.", "The slab of BaZrN₂ carries a field, by which its levels are put 0.15 eV lower at the interface than in its middle. The values are less sure for that.", "In r²SCAN's narrower gaps the two crystals' bands overlap, so charge that passes between them may make the offsets too small.", "The joined cell has rearranged, moving an atom of Ca in Ca₃SnO by 1.2 Å, and another search could end elsewhere.", "The crystals have begun to react or mix, and the values include that. These atoms have lost at least half of their shortest bonds to their own crystal, and are bonded to the other: 1 Ca of Ca₃SnO (from O to N)."]}, "run_times": ["structure search with the learned potential PET-MAD and D3 (220 atoms): 407 s on 16 vCPUs (AMD EPYC).", "r²SCAN+rVV10 potentials and edges of a bulk crystal in our DFT code, 2 runs (5 to 8 atoms): 4 s each on 16 vCPUs (AMD EPYC).", "HSE06 band edges of a bulk crystal in our DFT code, 2 runs (5 to 8 atoms): 8 to 23 s each on 16 vCPUs (AMD EPYC).", "r²SCAN+rVV10 relaxation of a slab in our DFT code, 3 runs (220 atoms): 1,942 to 4,685 s each on 16 vCPUs (Intel Xeon).", "r²SCAN+rVV10 single point of a slab in our DFT code (220 atoms): 1,328 s on 16 vCPUs (Intel Xeon).", "r²SCAN+rVV10 relaxation of a slab in our DFT code, 2 runs (100 to 120 atoms): 82 to 183 s each on 16 vCPUs (AMD EPYC, Intel Xeon).", "r²SCAN+rVV10 single point of a slab in our DFT code, 2 runs (100 to 120 atoms): 46 to 69 s each on 16 vCPUs (AMD EPYC, Intel Xeon)."]}